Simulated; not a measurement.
{"series": "The slip by [0 0 1] on (1 1 0) in B2 CoAl, by normal strain", "what_changes": "the normal strain", "about": "These values are gathered from the members' own records, and the series may have further members that aren't given here. A pair of members is compared in the methods that have both. The methods disagree on it if two put it in opposite orders, each by more than any stated margin, and it's otherwise too close to tell if one is within that margin. Signs are counted likewise. A percentage is null where the mean size is within the margin. Agreement between methods doesn't show that they're right.", "quantities": [{"quantity": "the highest energy on the straight path, in mJ/m²", "methods_and_checks": [{"for": ["−3% of normal strain", "+3% of normal strain"], "about": "r²SCAN relaxed a member in the DFT code, with plane waves and PAW, and any other functional is a single point on that structure, scaled to its own volume but for HSE06 and TASK. The strain lies along the normal, with the plane's lattice held. Every functional's energy is at r²SCAN's constant normal stress, and counts the work done against that, which is most of the strain's effect, so their agreement on it says little. The energy of slip hasn't been checked against measurements. The effect of strain or of carriers hasn't been checked against measurements."}, {"for": ["none"], "about": "r²SCAN relaxed a member in the DFT code, with plane waves and PAW, and any other functional is a single point on that structure, scaled to its own volume but for HSE06 and TASK. The energy of slip hasn't been checked against measurements."}], "members": [{"member": "−3% of normal strain", "r2SCAN": 2657.0, "PBEsol": 2417.0, "RPBE": 2199.0, "LDA": 2464.0}, {"member": "none", "r2SCAN": 2238.0, "PBEsol": 1990.0, "RPBE": 1768.0, "LDA": 2041.0}, {"member": "+3% of normal strain", "r2SCAN": 1867.0, "PBEsol": 1617.0, "RPBE": 1387.0, "LDA": 1674.0}], "agreement": {"margin": 5.0, "all methods": {"on_each_member's_sign": {"agree": 3, "disagree": 0}, "on_each_pair's_order": {"agree": 3, "disagree": 0}}, "PBEsol against r2SCAN": {"on_each_member's_sign": {"agree": 3, "disagree": 0}, "on_each_pair's_order": {"agree": 3, "disagree": 0}, "mean_difference": -246.0, "mean_absolute_difference_as_percent_of_the_mean_size": 10.9, "mean_absolute_difference_in_changes_between_members_as_percent_of_their_mean_size": 1.3}, "RPBE against r2SCAN": {"on_each_member's_sign": {"agree": 3, "disagree": 0}, "on_each_pair's_order": {"agree": 3, "disagree": 0}, "mean_difference": -469.0, "mean_absolute_difference_as_percent_of_the_mean_size": 20.8, "mean_absolute_difference_in_changes_between_members_as_percent_of_their_mean_size": 2.8}, "LDA against r2SCAN": {"on_each_member's_sign": {"agree": 3, "disagree": 0}, "on_each_pair's_order": {"agree": 3, "disagree": 0}, "mean_difference": -194.0, "mean_absolute_difference_as_percent_of_the_mean_size": 8.6, "mean_absolute_difference_in_changes_between_members_as_percent_of_their_mean_size": 0.5}}}]}